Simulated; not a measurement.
{"series": "Competing phases: a (001) superlattice of rutile TiO₂ and another oxide, with 2 and 2 planes of cations in turn, stress-free", "what_changes": "that oxide", "about": "These values are gathered from the members' own records, and the series may have further members that aren't given here. A pair of members is compared in the methods that have both. The methods disagree on it if two put it in opposite orders, each by more than any stated margin, and it's otherwise too close to tell if one is within that margin. Signs are counted likewise. A percentage is null where the mean size is within the margin. Agreement between methods doesn't show that they're right.", "quantities": [{"quantity": "its energy over the compounds into which it could split, in meV per formula unit", "methods_and_checks": ["DFT in VASP at 0 K, in small ordered cells, from structures that the learned potential PET-MAD proposed. Each functional has its own relaxations, but for HSE06, which is on the r²SCAN+rVV10 structures. For such cells it has no check against measurements."], "members": [{"member": "GeO₂", "r²SCAN+rVV10": 123.4, "PBEsol": 123.2, "LDA": 131.1, "HSE06": 124.7}, {"member": "SnO₂", "r²SCAN+rVV10": 108.7, "PBEsol": 114.9, "LDA": 122.4, "HSE06": 109.9}], "agreement": {"margin": 1.5, "all methods": {"on_each_member's_sign": {"agree": 2, "disagree": 0}, "on_each_pair's_order": {"agree": 1, "disagree": 0}}, "PBEsol against r²SCAN+rVV10": {"on_each_member's_sign": {"agree": 2, "disagree": 0}, "on_each_pair's_order": {"agree": 1, "disagree": 0}, "mean_difference": 3.0, "mean_absolute_difference_as_percent_of_the_mean_size": 2.8, "mean_absolute_difference_in_changes_between_members_as_percent_of_their_mean_size": 43.5}, "LDA against r²SCAN+rVV10": {"on_each_member's_sign": {"agree": 2, "disagree": 0}, "on_each_pair's_order": {"agree": 1, "disagree": 0}, "mean_difference": 10.7, "mean_absolute_difference_as_percent_of_the_mean_size": 9.2, "mean_absolute_difference_in_changes_between_members_as_percent_of_their_mean_size": 40.8}, "HSE06 against r²SCAN+rVV10": {"on_each_member's_sign": {"agree": 2, "disagree": 0}, "on_each_pair's_order": {"agree": 1, "disagree": 0}, "mean_difference": 1.25, "mean_absolute_difference_as_percent_of_the_mean_size": 1.1, "mean_absolute_difference_in_changes_between_members_as_percent_of_their_mean_size": 0.7}}}]}